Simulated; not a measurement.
{"formula": "Ca2Ag3TaO6", "space_group": "C2/m", "property": "lattice thermal conductivity", "of": {"temperature_K": 300}, "method": {"name": "the phonons' Boltzmann equation with three-phonon, four-phonon and isotope scattering, and wave-like tunnelling between branches, on forces from r²SCAN", "program": "The DFT code, phono3py 4.13 and FourPhonon 1.3, with our own scripts for the force constants", "known_error": "In our test of r²SCAN near 300 K on 44 crystals that are bonded in three dimensions, it lay typically 13% above single crystals' measured values and 50% above polycrystals', and one in ten was off by a factor of 2."}, "notes": ["The crystal is taken as perfectly ordered, and any mixing of its elements on one kind of site, as in a solid solution, would usually lower the conductivity, and greatly if their masses differ widely.", "The conductivity is a mean over directions, for the perfect lattice as it is at 0 K, whether or not that survives to this temperature.", "The force constants were fitted to the forces in 118 randomly displaced supercells, with Born charges found by perturbation theory with r²SCAN.", "The strongest bonds set the cubic forces' share, which says little of a loosely held atom.", "The carriers' medians are weighted by the heat that each mode carries, and that of the free path needn't be the product of the other two. These medians follow whichever modes still carry the heat, so more scattering can raise them.", "Branches are counted from the lowest at each wavevector.", "The phonons' mesh has 810 wavevectors, and a listed mode's share of the heat is that of all its equivalent wavevectors together. The modes nearest Γ also stand for the longer waves that the mesh misses, so their shares, and those of the lowest frequencies, depend on the mesh. The four-phonon rates are sampled at random, so the lifetime and share of a mode that is scattered mostly that way can be far off.", "Tunnelling between branches is in the conductivity, and is left out of the shares of the heat and of the medians.", "An element's sites are numbered in the order in which the structure lists them.", "Wavevectors q are in the reciprocal axes of the conventional cell.", "The values leave out spin–orbit coupling.", "The remaining notes are on the crystal's structure and ground state.", "r²SCAN puts Cu's and Ag's filled d levels too high, so such a compound's gap is typically 0.8 to 1.5 eV too narrow, and can close."], "caution": "Some of these results are doubtful; see the notes after them.", "values": {"conductivity_W_per_m_K": 7.8, "conductivity_by_axis_W_per_m_K": null, "principal_conductivities_W_per_m_K": null, "isotopically_pure_conductivity_W_per_m_K": 7.8, "conductivity_in_100_nm_grains_W_per_m_K": 4.5, "frequency_below_which_heat_is_carried_in_100_nm_grains_cm-1": {"50%": 103, "90%": 230}, "percent_of_heat_by_the_lowest_three_branches_in_100_nm_grains": 27, "lattice_thermal_diffusivity_mm2_per_s": 3.5, "isochoric_heat_capacity_MJ_per_m3_K": 2.21, "heat_carriers": {"median_free_path_nm": 51, "median_speed_km_per_s": 2.8, "median_lifetime_ps": 14, "percent_of_heat_capacity_that_carries_half_the_heat": 0.59}, "frequency_below_which_heat_is_carried_cm-1": {"50%": 38, "90%": 196}, "percent_of_heat_by_frequency_cm-1": {"0 to 25": 29, "25 to 50": 25, "50 to 75": 4, "75 to 100": 10, "100 to 125": 6, "125 to 150": 5, "150 to 175": 5, "175 to 200": 4, "200 to 225": 3, "225 to 250": 2, "over 250": 4}, "percent_of_heat_by_branch": {"1": 35, "2": 16, "3": 3, "4": 2, "5": 1, "6": 1, "7 to 36": 42}, "modes_that_carry_the_most_heat": [{"branch": 1, "at": "q = (1/9, 0, 0)", "equivalent_wavevectors": 2, "frequency_cm-1": 15, "speed_km_per_s": 5.0, "lifetime_ps": 180, "percent_of_heat": 6.4}, {"branch": 1, "at": "q = (1/9, 1/5, 0)", "equivalent_wavevectors": 4, "frequency_cm-1": 18, "speed_km_per_s": 4.6, "lifetime_ps": 120, "percent_of_heat": 5.9}, {"branch": 2, "at": "q = (1/9, 0, −1/9)", "equivalent_wavevectors": 2, "frequency_cm-1": 25, "speed_km_per_s": 3.5, "lifetime_ps": 150, "percent_of_heat": 2.4}, {"branch": 2, "at": "q = (0, 1/5, 1/9)", "equivalent_wavevectors": 4, "frequency_cm-1": 29, "speed_km_per_s": 3.0, "lifetime_ps": 110, "percent_of_heat": 2.4}, {"branch": 2, "at": "q = (1/9, 1/5, −1/9)", "equivalent_wavevectors": 4, "frequency_cm-1": 27, "speed_km_per_s": 4.5, "lifetime_ps": 38, "percent_of_heat": 1.8}, {"branch": 1, "at": "q = (0, 1/5, 1/9)", "equivalent_wavevectors": 4, "frequency_cm-1": 20, "speed_km_per_s": 2.5, "lifetime_ps": 120, "percent_of_heat": 1.8}, {"branch": 2, "at": "q = (0, 1/5, 0)", "equivalent_wavevectors": 2, "frequency_cm-1": 18, "speed_km_per_s": 2.5, "lifetime_ps": 180, "percent_of_heat": 1.7}, {"branch": 1, "at": "q = (2/9, 1/5, 0)", "equivalent_wavevectors": 4, "frequency_cm-1": 31, "speed_km_per_s": 4.0, "lifetime_ps": 55, "percent_of_heat": 1.6}], "heat_capacity_weighted_anharmonic_linewidth_percent_of_frequency": 2.4, "cubic_forces_at_classical_thermal_displacements_percent_of_harmonic": 19, "four_phonon_percent_of_heat_carrying_phonons_scattering": 19, "tunnelling_percent_of_conductivity": 4}, "structure": {"cell": {"a": 5.827, "b": 10.102, "c": 6.546, "beta": 107.6}, "sites": [["Ag", "2a", 0, 0, 0], ["Ag", "4g", 0, 0.3477, 0], ["Ca", "4h", 0, 0.1667, 0.5], ["Ta", "2d", 0, 0.5, 0.5], ["O", "4i", 0.1522, 0, 0.3289], ["O", "8j", 0.0871, 0.3547, 0.3299]], "relaxed_in": "r²SCAN", "starting_structure": "a guess, made by putting other elements into another crystal's structure, and relaxing or resizing it with learned potentials"}, "ground_state": {"method": "r²SCAN", "program": "dft", "energy_above_hull_meV_per_atom": 0, "magnetic_order": "none"}, "notes_on_the_results": {"notes": ["The direction of the lowest principal value lies along b.", "The values by direction aren't settled, since the mesh of phonons is too coarse for them.", "The conductivity would be 63% higher without four-phonon scattering, and unchanged in the relaxation-time approximation. The rise without four-phonon scattering is more than those collisions' share suggests, partly since it rests on modes with little other scattering, which are sampled coarsely.", "Our own correction for the longest sound waves, which phono3py's mesh samples poorly, gives 13% of the conductivity.", "The grains' walls are taken to scatter every phonon. The conductivity in grains includes 0.28 W/(m K) of tunnelling, which was calculated again with the walls' scattering added to the modes' widths.", "Tunnelling isn't calculated again for the mean values without four-phonon scattering and with one isotope of each element, but is held at 0.28 W/(m K).", "By the fitted force constants, the lowest optical mode at Γ is 41 cm⁻¹, moving the atoms mostly along a, with 90% of its kinetic energy on Ag (90% on Ag2); and the lowest mode of the waves that double the cell, at q = (0, 0, 1/2), is 31 cm⁻¹, moving the atoms mostly along b, with 51% of its kinetic energy on Ta, 25% on O (17% on O2) and 23% on Ca. Under 40 cm⁻¹ the fit can be off by tens of cm⁻¹, and can hide a weak instability. A mode can be low because its atoms are heavy, so these shares needn't show which atom is held most loosely.", "A separate calculation of its harmonic spectrum, by frozen waves, found no imaginary mode at its own wavevectors."]}, "run_times": {"this_property": ["Drawing of randomly displaced supercells: 2 s on 4 vCPUs (AMD EPYC).", "r²SCAN single point, 60 runs: from 10 s (48 atoms, 2×2×2 k-mesh) to 31 s (60 atoms, 6 k-points) on 16 vCPUs, summing to 15 min.", "r²SCAN single point, 62 runs: from 15 s (36 atoms, 6 k-points) to 33 s (36 atoms, 12 k-points) on 4 vCPUs (AMD EPYC), summing to 25 min.", "r²SCAN DFPT permittivity and Born charges with their ground state (12 atoms, 100 k-points, further k-points of its own for the field's response): 24 s on 16 vCPUs (AMD EPYC).", "phono3py and FourPhonon, phonon Boltzmann transport with three-phonon scattering and randomly sampled four-phonon processes, after a fit of force constants to given forces (12 atoms, 810 three-phonon q-points): 8.5 min on 16 vCPUs (AMD EPYC).", "Together these used 8.0 vCPU-hours."]}}